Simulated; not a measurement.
{"material": "P-4m2 HgCdTe₂(001) [zincblende (100)] on Pm-3m Mg₃NF₃(100)", "family": "junctions of semiconductors and insulators", "design": {"substrate": "Mg3NF3", "film": "HgCdTe2", "fit": 1}, "method": "One abrupt interface between two stoichiometric slabs in vacuum, at 0 K, with the film strained to the substrate. Indices are on the axes of each space group's standard setting. Each crystal was relaxed beforehand in r²SCAN+rVV10 in VASP. The learned potential PET-MAD ranked its faces and endings, and with D3 chose the arrangement, and but for magnetic metals and some other magnets set the film's thinning and inner displacements and each slab's far face, which DFT holds as they are. r²SCAN+rVV10 in our DFT code (PAW, 480 eV, dipole correction) relaxed up to 6 Å on each side of the interface, and the same atoms of each slab alone, for up to three pairs of endings. The values are those of the pair with the highest work of separation less the cost of its two cuts, which is the potential's less what the bare slabs gain in DFT. Band edges are those of the unstrained bulk crystals in HSE06, plus any spin–orbit shift from r²SCAN in VASP, lined up by the atoms' potentials in each slab's middle, and followed to the interface along any field there.", "check_against_measurements": {"summary": "The valence offsets were compared with published measurements on 103 pairs, whatever face was measured, and the conduction offsets on 40, many of them derived from measured gaps. They were 0.91 and 0.93 eV off (root mean square). Half of the valence offsets were within 0.38 eV, but 19 missed by over 1 eV, and the worst by 3.9 eV. Sorted afterwards, those with a face that is said to be made neutral by a partly filled plane, or with a warning of a field, did no better than predicting no change, and those with a gap of over 6 eV were about 1.2 eV off. The work and the dipole are unchecked. About a fifth of the library was added after this comparison: most of its magnets, ordered alloys and semimetals, every crystal of over 24 atoms, and those with Pr, Nd or a noble gas.", "properties": {"valence offset": {"bar": "missed, with a mean error in a change of 0.92 eV, against a bar of 0.35 and 1.76 for predicting no change", "least_change_taken_as_resolved": "0.95 eV"}, "conduction offset": {"bar": "missed, with a mean error in a change of 0.70 eV, against a bar of 0.35 and 1.42 for predicting no change", "least_change_taken_as_resolved": "0.95 eV"}}}, "warnings": ["Spin–orbit coupling may close or invert HgCdTe₂'s gap, which these edges don't allow for, so they may be out by a few tenths of an eV.", "Under this face, HgCdTe₂'s ordered cell has planes with unlike shares of Hg and Cd, where a random alloy's are alike. So its bare levels and the values belong to this ordering and ending, and needn't be the alloy's.", "HgCdTe₂ is a small ordered cell, which stands for a crystal whose mixed atoms are usually disordered. Its gap and band edges may differ from a random one's by a few tenths of an eV.", "Nothing tests how far the two crystals would react in time, or whether this interface could be grown. Other faces, endings or oxygen contents can give very different values."], "caution": "Some of these results are doubtful; see the notes after them.", "substrate": {"formula": "Mg3NF3", "space_group": "Pm-3m", "lattice_lengths_A": [4.181, 4.181, 4.181], "face": "(100)", "cells_in_the_ending": 1, "outer_planes_before_relaxing": "Mg₂NF, MgF₂ at 2.1 Å", "on_the_relaxed_bare_face": "each element's outermost atom lies at a depth of 0.0 Å for F, 0.2 Å for Mg and 0.2 Å for N", "hse06_gap_eV": 5.48, "r2scan_rvv10_gap_without_spin_orbit_coupling_eV": 4.52, "spin_orbit_coupling_included": false, "bare_ionisation_energy_eV": 6.04, "bare_electron_affinity_eV": 0.56}, "film": {"formula": "HgCdTe2", "space_group": "P-4m2", "lattice_lengths_A": [4.609, 4.609, 6.555], "face": "(001)", "cells_in_the_ending": 2, "outer_planes_before_relaxing": "Hg, Te₂ at 1.6 Å", "on_the_relaxed_bare_face": "each element's outermost atom lies at a depth of 0.0 Å for Hg, 0.1 Å for Te and 1.8 Å for Cd", "note": "The lattice lengths are the unstrained crystal's, and the bare levels the strained film's.", "hse06_gap_eV": 0.43, "r2scan_rvv10_gap_without_spin_orbit_coupling_eV": 0.29, "spin_orbit_coupling_included": true, "bare_ionisation_energy_eV": 5.1, "bare_electron_affinity_eV": 4.67}, "fit": "4 cells of HgCdTe₂(001) on 5 of Mg₃NF₃(100), with [010] along [012], in 87.4 Å² and 239 atoms; the film is strained by +1.4% and +1.4% in the plane and −2.1% along its normal", "values": {"valence_offset_eV": 1.51, "conduction_offset_eV": -3.54, "work_of_separation_J_per_m2": 0.36, "shortest_distance_across_A": 2.4, "interface_dipole_eV": 0.57, "alignment": "straddling (type I), with the lower conduction edge in HgCdTe₂ and the higher valence edge in HgCdTe₂"}, "standard_errors": {"work_of_separation_J_per_m2": 0.05, "valence_offset_eV": 0.68, "conduction_offset_eV": 0.68, "interface_dipole_eV": 0.32, "shortest_distance_across_A": 0.3}, "definitions": {"valence_offset_eV": "The film's valence edge less the substrate's.", "conduction_offset_eV": "The film's conduction edge less the substrate's.", "work_of_separation_J_per_m2": "The energy to part the interface into two relaxed slabs, with the film still strained.", "shortest_distance_across_A": "The shortest distance between an atom of the substrate and one of the film.", "interface_dipole_eV": "How far joining raises the film's levels against the substrate's, from where a common vacuum level puts them.", "standard_errors": "Rough allowances for tied endings, a field in a slab, charge in r²SCAN's bands or a semimetal's gap on the k-mesh. They aren't statistical, and leave out the method's own error."}, "search": ["the learned potential PET-MAD, with D3's dispersion, relaxed 32 placings of 2 pairs of endings, and has a work of separation of 0.36 J/m² for this one", "Mg₃NF₃ ends, before relaxing and in one cell of its face, in Mg₂NF, MgF₂ at 2.1 Å", "HgCdTe₂(001) is made neutral by a partly filled outer plane, and ends, before relaxing and in 2 cells of its face, in Hg, Te₂ at 1.6 Å", "HgCdTe₂'s indices are on its ordered cell's axes, and its (001) is the (100) face of its parent zincblende"], "other_endings": ["in the same DFT with Mg₃NF₃ ending in MgF₂, Mg₂NF at 2.1 Å, which ranks 0.10 J/m² behind: valence offset +0.15 eV, conduction offset −4.90 eV, dipole −0.08 eV and work of separation 0.26 J/m², with a bare ionisation energy of 5.33 eV for Mg₃NF₃ and Hg–F nearest across (its joined cell's furthest atom, of Hg, moved 1.44 Å; less sure, for charge in r²SCAN's own bands, a rearranged joined cell and a rearranged bare slab)", "another pair of endings ties with the first, in this ranking or in the potential's alone, so its values could have come first"], "bonding": "shortest distance across 2.40 Å (Hg–N, the film's atom first); contacts within 1.17 times their covalent radii and 0.7 Å of both atoms' shortest: Hg–Mg 2.3 per nm² at 3.09 Å, Te–Mg 1.1 per nm² at 3.25 Å", "structure": {"cell_A": [[4.181, 8.362, 0.0], [-8.362, 4.181, 0.0], [0.0, 0.0, 60.48]], "symbols": "Mg F F Mg Mg N F Mg F F Mg Mg N F Mg F F Mg Mg N F Mg F F Mg Mg N F Mg F F Mg Mg N F Mg F F Mg Mg N F Mg F F Mg Mg N F Mg F F Mg Mg N F Mg F F Mg Mg N F Mg F F Mg Mg N F Mg F F Mg Mg N F Mg F F Mg Mg N F Mg F F Mg Mg N F Mg F F Mg Mg N F Mg F F Mg Mg N F Mg F F Mg Mg N F Mg F F Mg Mg N F Mg F F Mg Mg N F Mg F F Mg Mg N F Mg F F Mg Mg N F Mg F F Mg Mg N F Mg F F Mg Mg N F Mg F F Mg Mg N F Mg F F Mg Mg N F Mg F F Mg Mg N F Hg Te Te Cd Cd Te Te Hg Hg Te Te Cd Cd Te Te Hg Hg Te Te Cd Cd Te Te Hg Hg Te Te Cd Cd Te Te Hg Hg Te Te Cd Cd Te Te Hg Hg Te Te Cd Cd Te Te Hg Hg Te Te Cd Cd Te Te Hg Hg Te Te Cd Cd Te Te Hg", "substrate_atoms": 175, "positions_from_the_learned_potential_A": [[-2.09, 6.27, 7.87], [-2.1, 4.18, 7.8], [-4.19, 6.27, 7.8], [-4.18, 6.27, 9.9], [-2.1, 4.18, 9.89], [-2.09, 6.27, 9.92], [-4.18, 4.18, 9.93], [-2.09, 6.27, 12.01], [-2.09, 4.18, 12.01], [-4.18, 6.27, 12.01], [-4.18, 6.27, 14.11], [-2.09, 4.18, 14.11], [-2.09, 6.27, 14.11], [-4.18, 4.18, 14.11], [-2.09, 6.27, 16.2], [-2.09, 4.18, 16.2], [-4.18, 6.27, 16.2], [-4.18, 6.27, 18.29], [-2.09, 4.18, 18.29], [-2.09, 6.27, 18.29], [-4.18, 4.18, 18.29], [-2.09, 6.27, 20.38], [-2.09, 4.18, 20.38], [-4.18, 6.27, 20.38], [-4.17, 6.27, 22.49], [-2.09, 4.18, 22.48], [-2.09, 6.27, 22.47], [-4.18, 4.18, 22.47], [-2.01, 6.25, 24.58], [-2.08, 4.18, 24.56], [-4.2, 6.23, 24.57], [-4.12, 6.27, 26.6], [-2.09, 4.17, 26.79], [-2.08, 6.26, 26.66], [-4.2, 4.19, 26.88], [-2.09, 10.45, 7.87], [-2.1, 8.36, 7.8], [-4.19, 10.45, 7.8], [-4.18, 10.45, 9.9], [-2.1, 8.36, 9.89], [-2.09, 10.45, 9.92], [-4.18, 8.36, 9.93], [-2.09, 10.45, 12.01], [-2.09, 8.36, 12.01], [-4.18, 10.45, 12.01], [-4.18, 10.45, 14.11], [-2.09, 8.36, 14.11], [-2.09, 10.45, 14.11], [-4.18, 8.36, 14.11], [-2.09, 10.45, 16.2], [-2.09, 8.36, 16.2], [-4.18, 10.45, 16.2], [-4.18, 10.45, 18.29], [-2.09, 8.36, 18.29], [-2.09, 10.45, 18.29], [-4.18, 8.36, 18.29], [-2.09, 10.45, 20.38], [-2.09, 8.36, 20.38], [-4.18, 10.45, 20.38], [-4.18, 10.45, 22.5], [-2.09, 8.36, 22.5], [-2.09, 10.46, 22.48], [-4.18, 8.36, 22.49], [-2.12, 10.48, 24.6], [-2.07, 8.36, 24.56], [-4.19, 10.48, 24.57], [-4.18, 10.43, 26.8], [-2.09, 8.36, 26.66], [-2.09, 10.44, 26.68], [-4.18, 8.34, 26.56], [-6.28, 6.27, 7.87], [-6.28, 4.18, 7.8], [-0.0, 2.09, 7.8], [-0.0, 2.09, 9.9], [-6.28, 4.18, 9.89], [-6.28, 6.27, 9.92], [4.18, 8.36, 9.93], [-6.27, 6.27, 12.01], [-6.28, 4.18, 12.01], [-0.0, 2.09, 12.01], [0.0, 2.09, 14.11], [-6.27, 4.18, 14.11], [-6.27, 6.27, 14.11], [0.0, 0.0, 14.11], [-6.27, 6.27, 16.2], [-6.27, 4.18, 16.2], [0.0, 2.09, 16.2], [0.0, 2.09, 18.29], [-6.27, 4.18, 18.29], [-6.27, 6.27, 18.29], [0.0, 0.0, 18.29], [-6.27, 6.27, 20.38], [-6.27, 4.18, 20.38], [0.0, 2.09, 20.38], [0.0, 2.09, 22.48], [-6.27, 4.18, 22.49], [-6.27, 6.27, 22.48], [0.0, 0.01, 22.47], [-6.27, 6.25, 24.58], [-6.28, 4.21, 24.62], [0.04, 2.1, 24.6], [-0.04, 2.09, 26.71], [-6.28, 4.13, 26.89], [-6.26, 6.29, 26.75], [0.0, 0.02, 26.84], [2.09, 6.27, 7.87], [2.08, 4.18, 7.8], [-0.0, 6.27, 7.8], [-0.0, 6.27, 9.9], [2.09, 4.18, 9.89], [2.09, 6.27, 9.92], [-0.0, 4.18, 9.93], [2.09, 6.27, 12.01], [2.09, 4.18, 12.01], [-0.0, 6.27, 12.01], [0.0, 6.27, 14.11], [2.09, 4.18, 14.11], [2.09, 6.27, 14.11], [0.0, 4.18, 14.11], [2.09, 6.27, 16.2], [2.09, 4.18, 16.2], [0.0, 6.27, 16.2], [0.0, 6.27, 18.29], [2.09, 4.18, 18.29], [2.09, 6.27, 18.29], [0.0, 4.18, 18.29], [2.09, 6.27, 20.38], [2.09, 4.18, 20.38], [0.0, 6.27, 20.38], [0.01, 6.27, 22.48], [-6.27, 8.36, 22.49], [2.09, 6.27, 22.47], [0.01, 4.18, 22.47], [2.07, 6.28, 24.58], [2.06, 4.15, 24.59], [0.02, 6.26, 24.55], [0.0, 6.29, 26.91], [2.1, 4.24, 26.65], [2.09, 6.29, 26.66], [0.01, 4.16, 26.94], [-2.09, 2.09, 7.87], [2.08, 8.36, 7.8], [-0.0, 10.45, 7.8], [-0.0, 10.45, 9.9], [2.09, 8.36, 9.89], [-2.09, 2.09, 9.92], [-0.0, 8.36, 9.93], [-2.09, 2.09, 12.01], [2.09, 8.36, 12.01], [-0.0, 10.45, 12.01], [-0.0, 10.45, 14.11], [2.09, 8.36, 14.11], [-2.09, 2.09, 14.11], [0.0, 8.36, 14.11], [-2.09, 2.09, 16.2], [2.09, 8.36, 16.2], [-0.0, 10.45, 16.2], [-0.0, 10.45, 18.29], [2.09, 8.36, 18.29], [-2.09, 2.09, 18.29], [0.0, 8.36, 18.29], [-2.09, 2.09, 20.38], [2.09, 8.36, 20.38], [-0.0, 10.45, 20.38], [-0.0, 10.45, 22.49], [2.09, 8.36, 22.48], [-2.09, 2.09, 22.47], [0.0, 8.37, 22.47], [-2.1, 2.12, 24.56], [2.09, 8.37, 24.55], [-4.19, 2.12, 24.56], [-0.0, 10.45, 26.67], [2.09, 8.36, 26.63], [-2.1, 2.08, 26.63], [0.0, 8.38, 26.8], [-3.46, 10.96, 52.68], [2.55, 7.97, 52.57], [-1.1, 9.79, 52.58], [-2.41, 7.83, 50.91], [1.77, 5.74, 50.91], [-0.32, 6.77, 49.31], [-2.4, 2.62, 49.31], [-3.46, 10.96, 47.69], [0.73, 8.87, 47.69], [2.82, 7.83, 46.08], [-1.36, 9.92, 46.08], [-2.41, 7.83, 44.48], [1.77, 5.74, 44.48], [-0.32, 6.78, 42.88], [-2.41, 2.6, 42.88], [-3.46, 10.96, 41.27], [0.73, 8.87, 41.27], [2.82, 7.83, 39.66], [-1.36, 9.92, 39.66], [-2.41, 7.83, 38.06], [1.77, 5.74, 38.06], [-0.32, 6.78, 36.47], [-2.41, 2.6, 36.47], [-3.46, 10.96, 34.86], [0.73, 8.87, 34.86], [2.82, 7.85, 33.22], [-1.38, 9.86, 33.2], [-2.52, 7.83, 31.56], [1.84, 5.71, 31.64], [-0.35, 6.64, 30.0], [-2.25, 3.04, 30.12], [0.79, 9.02, 30.02], [-1.37, 4.69, 52.68], [-3.73, 5.88, 52.57], [0.99, 3.52, 52.58], [-0.32, 1.56, 50.91], [-4.5, 3.65, 50.91], [-6.6, 4.68, 49.31], [-4.5, 8.89, 49.31], [-1.36, 4.69, 47.69], [-5.55, 6.78, 47.69], [-3.46, 5.74, 46.08], [0.73, 3.65, 46.08], [-0.32, 1.56, 44.48], [-4.5, 3.65, 44.48], [-6.59, 4.69, 42.88], [-4.5, 8.87, 42.88], [-1.36, 4.69, 41.27], [-5.55, 6.78, 41.27], [-3.46, 5.74, 39.66], [0.73, 3.65, 39.66], [-0.32, 1.56, 38.06], [-4.5, 3.65, 38.06], [-6.59, 4.69, 36.47], [-4.5, 8.87, 36.47], [-1.36, 4.69, 34.86], [-5.55, 6.78, 34.86], [-3.46, 5.78, 33.25], [0.75, 3.67, 33.25], [-0.24, 1.58, 31.66], [-4.57, 3.72, 31.73], [-6.8, 4.24, 30.05], [-4.52, 8.94, 29.86], [-5.84, 6.64, 29.15]], "relaxed_positions_A": [[-2.09, 6.27, 7.87], [-2.1, 4.18, 7.8], [-4.19, 6.27, 7.8], [-4.18, 6.27, 9.9], [-2.1, 4.18, 9.89], [-2.09, 6.27, 9.92], [-4.18, 4.18, 9.93], [-2.09, 6.27, 12.01], [-2.09, 4.18, 12.01], [-4.18, 6.27, 12.01], [-4.18, 6.27, 14.11], [-2.09, 4.18, 14.11], [-2.09, 6.27, 14.11], [-4.18, 4.18, 14.11], [-2.09, 6.27, 16.2], [-2.09, 4.18, 16.2], [-4.18, 6.27, 16.2], [-4.18, 6.27, 18.29], [-2.09, 4.18, 18.29], [-2.09, 6.27, 18.29], [-4.18, 4.18, 18.29], [-2.09, 6.27, 20.38], [-2.09, 4.18, 20.38], [-4.18, 6.27, 20.38], [-4.18, 6.27, 22.48], [-2.09, 4.18, 22.48], [-2.09, 6.27, 22.48], [-4.18, 4.18, 22.48], [-2.03, 6.25, 24.58], [-2.08, 4.18, 24.58], [-4.21, 6.24, 24.59], [-4.12, 6.27, 26.61], [-2.09, 4.17, 26.77], [-2.08, 6.26, 26.66], [-4.2, 4.2, 26.88], [-2.09, 10.45, 7.87], [-2.1, 8.36, 7.8], [-4.19, 10.45, 7.8], [-4.18, 10.45, 9.9], [-2.1, 8.36, 9.89], [-2.09, 10.45, 9.92], [-4.18, 8.36, 9.93], [-2.09, 10.45, 12.01], [-2.09, 8.36, 12.01], [-4.18, 10.45, 12.01], [-4.18, 10.45, 14.11], [-2.09, 8.36, 14.11], [-2.09, 10.45, 14.11], [-4.18, 8.36, 14.11], [-2.09, 10.45, 16.2], [-2.09, 8.36, 16.2], [-4.18, 10.45, 16.2], [-4.18, 10.45, 18.29], [-2.09, 8.36, 18.29], [-2.09, 10.45, 18.29], [-4.18, 8.36, 18.29], [-2.09, 10.45, 20.38], [-2.09, 8.36, 20.38], [-4.18, 10.45, 20.38], [-4.18, 10.45, 22.49], [-2.09, 8.36, 22.49], [-2.09, 10.46, 22.49], [-4.18, 8.36, 22.49], [-2.11, 10.47, 24.59], [-2.07, 8.36, 24.57], [-4.18, 10.47, 24.58], [-4.18, 10.44, 26.77], [-2.08, 8.36, 26.68], [-2.09, 10.44, 26.68], [-4.18, 8.34, 26.62], [-6.28, 6.27, 7.87], [-6.28, 4.18, 7.8], [-0.0, 2.09, 7.8], [-0.0, 2.09, 9.9], [-6.28, 4.18, 9.89], [-6.28, 6.27, 9.92], [4.18, 8.36, 9.93], [-6.27, 6.27, 12.01], [-6.28, 4.18, 12.01], [-0.0, 2.09, 12.01], [0.0, 2.09, 14.11], [-6.27, 4.18, 14.11], [-6.27, 6.27, 14.11], [0.0, 0.0, 14.11], [-6.27, 6.27, 16.2], [-6.27, 4.18, 16.2], [0.0, 2.09, 16.2], [0.0, 2.09, 18.29], [-6.27, 4.18, 18.29], [-6.27, 6.27, 18.29], [0.0, 0.0, 18.29], [-6.27, 6.27, 20.38], [-6.27, 4.18, 20.38], [0.0, 2.09, 20.38], [0.0, 2.09, 22.48], [-6.27, 4.18, 22.48], [-6.27, 6.27, 22.48], [0.0, 0.01, 22.49], [-6.27, 6.26, 24.58], [-6.27, 4.22, 24.64], [0.04, 2.1, 24.62], [-0.04, 2.09, 26.71], [-6.28, 4.13, 26.82], [-6.26, 6.29, 26.77], [0.01, 0.03, 26.83], [2.09, 6.27, 7.87], [2.08, 4.18, 7.8], [-0.0, 6.27, 7.8], [-0.0, 6.27, 9.9], [2.09, 4.18, 9.89], [2.09, 6.27, 9.92], [-0.0, 4.18, 9.93], [2.09, 6.27, 12.01], [2.09, 4.18, 12.01], [-0.0, 6.27, 12.01], [0.0, 6.27, 14.11], [2.09, 4.18, 14.11], [2.09, 6.27, 14.11], [0.0, 4.18, 14.11], [2.09, 6.27, 16.2], [2.09, 4.18, 16.2], [0.0, 6.27, 16.2], [0.0, 6.27, 18.29], [2.09, 4.18, 18.29], [2.09, 6.27, 18.29], [0.0, 4.18, 18.29], [2.09, 6.27, 20.38], [2.09, 4.18, 20.38], [0.0, 6.27, 20.38], [0.01, 6.27, 22.48], [-6.27, 8.36, 22.48], [2.09, 6.27, 22.48], [0.01, 4.18, 22.48], [2.09, 6.29, 24.58], [2.07, 4.15, 24.6], [0.02, 6.26, 24.57], [0.0, 6.28, 26.83], [2.1, 4.24, 26.66], [2.09, 6.29, 26.66], [0.02, 4.16, 26.92], [-2.09, 2.09, 7.87], [2.08, 8.36, 7.8], [-0.0, 10.45, 7.8], [-0.0, 10.45, 9.9], [2.09, 8.36, 9.89], [-2.09, 2.09, 9.92], [-0.0, 8.36, 9.93], [-2.09, 2.09, 12.01], [2.09, 8.36, 12.01], [-0.0, 10.45, 12.01], [0.0, 10.45, 14.11], [2.09, 8.36, 14.11], [-2.09, 2.09, 14.11], [0.0, 8.36, 14.11], [-2.09, 2.09, 16.2], [2.09, 8.36, 16.2], [0.0, 10.45, 16.2], [0.0, 10.45, 18.29], [2.09, 8.36, 18.29], [-2.09, 2.09, 18.29], [0.0, 8.36, 18.29], [-2.09, 2.09, 20.38], [2.09, 8.36, 20.38], [0.0, 10.45, 20.38], [-0.0, 10.46, 22.48], [2.09, 8.36, 22.48], [-2.08, 2.09, 22.48], [0.0, 8.37, 22.47], [-2.1, 2.11, 24.57], [2.09, 8.37, 24.56], [-4.19, 2.11, 24.57], [-0.0, 10.45, 26.68], [2.09, 8.36, 26.65], [-2.1, 2.08, 26.64], [0.0, 8.37, 26.82], [-3.51, 10.94, 52.72], [2.5, 7.95, 52.62], [-1.15, 9.77, 52.62], [-2.45, 7.81, 50.95], [1.72, 5.72, 50.95], [-0.37, 6.75, 49.35], [-2.45, 2.59, 49.35], [-3.5, 10.94, 47.73], [0.68, 8.85, 47.73], [2.77, 7.81, 46.12], [-1.41, 9.9, 46.12], [-2.46, 7.81, 44.53], [1.73, 5.72, 44.53], [-0.37, 6.76, 42.93], [-2.46, 2.58, 42.93], [-3.5, 10.94, 41.32], [0.68, 8.85, 41.32], [2.77, 7.81, 39.71], [-1.41, 9.9, 39.71], [-2.46, 7.81, 38.11], [1.73, 5.72, 38.11], [-0.37, 6.76, 36.51], [-2.46, 2.58, 36.51], [-3.5, 10.94, 34.9], [0.68, 8.85, 34.9], [2.76, 7.81, 33.28], [-1.43, 9.84, 33.27], [-2.56, 7.78, 31.61], [1.78, 5.68, 31.68], [-0.42, 6.59, 30.04], [-2.3, 3.02, 30.17], [0.74, 8.98, 29.97], [-1.42, 4.67, 52.72], [-3.77, 5.86, 52.62], [0.94, 3.5, 52.62], [-0.36, 1.54, 50.95], [-4.55, 3.63, 50.95], [-6.64, 4.66, 49.35], [-4.54, 8.87, 49.35], [-1.41, 4.67, 47.73], [-5.59, 6.76, 47.73], [-3.5, 5.72, 46.12], [0.68, 3.63, 46.12], [-0.37, 1.54, 44.53], [-4.55, 3.63, 44.53], [-6.64, 4.67, 42.93], [-4.55, 8.85, 42.93], [-1.41, 4.67, 41.32], [-5.59, 6.76, 41.32], [-3.5, 5.72, 39.71], [0.68, 3.63, 39.71], [-0.37, 1.54, 38.11], [-4.55, 3.63, 38.11], [-6.64, 4.67, 36.51], [-4.55, 8.85, 36.51], [-1.41, 4.67, 34.9], [-5.59, 6.76, 34.9], [-3.51, 5.74, 33.32], [0.7, 3.64, 33.32], [-0.31, 1.56, 31.72], [-4.62, 3.68, 31.77], [-6.87, 4.23, 30.13], [-4.57, 8.88, 29.93], [-5.89, 6.59, 29.12]], "largest_force_eV_per_A": 0.013}, "notes_on_the_results": {"warnings": ["HgCdTe₂'s bare levels, and so the dipole, are those of its partly filled plane, and may be far from a real surface's. So may the line-up, where the crystals hardly bond.", "The joined cell has rearranged, moving an atom of Hg in HgCdTe₂ by 1.5 Å, and another search could end elsewhere.", "Alone, the slab of HgCdTe₂ has rearranged, moving an atom of Hg by 1.4 Å, much as in the joined cell. Its bare levels are that slab's, and the work is measured against it."]}, "run_times": ["structure search with the learned potential PET-MAD and D3 (239 atoms): 629 s on 16 vCPUs (AMD EPYC).", "r²SCAN+rVV10 potentials and edges of a bulk crystal in our DFT code, 2 runs (4 to 7 atoms): 4 to 17 s each on 16 vCPUs (AMD EPYC, Intel Xeon).", "HSE06 band edges of a bulk crystal in our DFT code, 2 runs (4 to 7 atoms): 4 to 8 s each on 16 vCPUs (AMD EPYC, Intel Xeon).", "r²SCAN+rVV10 relaxation of a slab in our DFT code, 5 runs (64 to 239 atoms): 75 to 2,648 s each on 16 vCPUs (AMD EPYC, Intel Xeon).", "r²SCAN+rVV10 single point of a slab in our DFT code, 5 runs (64 to 239 atoms): 42 to 450 s each on 16 vCPUs (Intel Xeon)."]}